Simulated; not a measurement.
{"series": "Defects on a site of Sn in rutile SnO2, at the charge -2", "what_changes": "the guest", "about": "These values are gathered from the members' own records, and the series may have further members that aren't given here. A pair of members is compared in the methods that have both. The methods disagree on it if two put it in opposite orders, each by more than any stated margin, and it's otherwise too close to tell if one is within that margin. Signs are counted likewise. A percentage is null where the mean size is within the margin. Agreement between methods doesn't show that they're right.", "quantities": [{"quantity": "the relaxation volume with the Fermi level tied to the valence band's edge, in Å³", "methods_and_checks": ["Plane-wave PAW DFT, from supercells' stresses, with each method on its own lattice. Against measurements, and as a share of their mean size, HSE06 missed the volumes of 12 dopants in Si, Ge, GaAs and diamond by 20% on average, the pressure shifts of 16 levels in Si, Ge, GaAs and InP by 19%, and the traceless dipoles of 6 defects in Si and diamond by 26%, with every clear sign right. Most of those levels' shifts are largely the band's own. No other host was checked, and so no oxide or nitride."], "members": [{"member": "Ca on a site of Sn", "HSE06": 12.4, "DD-r²SCAN": 12.1, "r²SCAN": 12.3, "HSEsol": 11.8}, {"member": "Cd on a site of Sn", "HSE06": 11.2, "DD-r²SCAN": 10.7, "r²SCAN": 11.0}, {"member": "Mg on a site of Sn", "HSE06": 2.0, "DD-r²SCAN": 1.8, "r²SCAN": 1.7, "HSEsol": 1.7}, {"member": "Ni on a site of Sn", "HSE06": 1.3, "DD-r²SCAN": 1.2, "r²SCAN": 0.7}, {"member": "Zn on a site of Sn", "HSE06": 2.9, "DD-r²SCAN": 2.6, "r²SCAN": 2.4, "HSEsol": 2.3}], "agreement": {"margin": 0.7, "all methods": {"on_each_member's_sign": {"agree": 4, "disagree": 0, "too_close_to_tell": 1}, "on_each_pair's_order": {"agree": 8, "disagree": 0, "too_close_to_tell": 2}}, "DD-r²SCAN against HSE06": {"on_each_member's_sign": {"agree": 5, "disagree": 0}, "on_each_pair's_order": {"agree": 9, "disagree": 0, "too_close_to_tell": 1}, "mean_difference": -0.28, "mean_absolute_difference_as_percent_of_the_mean_size": 4.7, "mean_absolute_difference_in_changes_between_members_as_percent_of_their_mean_size": 2.9}, "r²SCAN against HSE06": {"on_each_member's_sign": {"agree": 4, "disagree": 0, "too_close_to_tell": 1}, "on_each_pair's_order": {"agree": 8, "disagree": 0, "too_close_to_tell": 2}, "mean_difference": -0.34, "mean_absolute_difference_as_percent_of_the_mean_size": 5.7, "mean_absolute_difference_in_changes_between_members_as_percent_of_their_mean_size": 4.1}, "HSEsol against HSE06": {"on_each_member's_sign": {"agree": 3, "disagree": 0}, "on_each_pair's_order": {"agree": 2, "disagree": 0, "too_close_to_tell": 1}, "mean_difference": -0.5, "mean_absolute_difference_as_percent_of_the_mean_size": 8.7, "mean_absolute_difference_in_changes_between_members_as_percent_of_their_mean_size": 2.9}}}]}